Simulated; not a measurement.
{"what": "One Xe atom of 25 eV hits Si(100)-(2×1), with one Br on each dimer atom, along the normal, as an ion from a plasma would", "aimed_at": "point 1 of an evenly scattered sequence", "series": "Other records change one of the energy, the projectile, the angle, the aim and the surface.", "method": "Born–Oppenheimer dynamics on r²SCAN forces from plane-wave PAW DFT in VASP, at a cutoff of 400 eV, with the PAW files Si_GW, H_GW, Br_GW and Xe_GW, the Γ point, Gaussian smearing of 0.08 eV and no dipole correction. Our script moved the atoms by velocity Verlet, with a varying time step. The slab was relaxed in r²SCAN, to forces of 0.04 eV/Å, and starts at rest, with no thermal or zero-point motion. The Xe arrives as a neutral atom with 25 eV far from the surface, and stands for an ion that has been neutralised on its way in. The atoms at the slab's back are on weak springs, with friction and a mass of at least 16 daltons, so that they take up the shock as a deep solid would. Atoms over 6.1 Å to the side of the first contact have a weaker friction, which takes up what would have spread sideways, unless the projectile has touched them or they're off their sites. Spin-polarised states are tried as atoms come loose. They're also tried every 70 steps while a bond is broken. If a trial's state is lower, and the atom or group that gains the moment is loose, that gets the difference back as motion, having been pulled back by too high a state. Otherwise the difference is lost. Whatever comes clear of the slab is taken out of the cell, and its energy is corrected for the rest of its way by calculating it and the slab apart. The run ends 60 fs after the last atom had 1 eV or was on its way out, or at a limit of time or steps. It goes on for up to 510 fs after the hardest collision while a halogen, or a projectile heavier than He, is driven in and most of the energy is potential, since it may then rebound. If a bond has changed, an atom other than H is over 2 Å from its place, or the slab has gained or lost an atom, it's then relaxed with its back held, which is a sudden quench.", "surface": "The slab was cut from the bulk crystal, with 7 atomic layers and an H-capped back. The lowest 2 layers and their H are held. For this impact it was repeated sideways, to 2 times the area and thickened by 2.7 Å of its crystal. The cell is Si₁₄₄Br₁₆H₃₂, over 236 Å², and 13.7 Å thick. Here only 64 atoms count as its back, and the rest are free.", "known_errors": "This is one trajectory, and no yield or mean. The first collision changes smoothly with the aim and the energy, but what leaves and what damage stays can change wholly with a shift of a few tenths of an Å, as a real surface's vibrations would bring. The surface is undamaged, where one under a plasma is soon disordered. The electrons stay in their ground state, so an ion's neutralisation energy and any heating of the electrons are left out. Along the part of its path that lies no more than 1 Å outside the slab, Lindhard and Scharff's formula puts the projectile's loss to them at 0.7 eV (3% of its energy), which is only a rough guide for so slow an atom. The usual cells' sizes and frictions were tested with the learned potential NEP89 and a ZBL repulsion, on 780 impacts of Ar at 25 to 75 eV on 13 surfaces, against cells of about 800 to 1,500 atoms, which for the amorphous ones were wider but no deeper. The projectile's fate was the same in 97%, and the energy that it kept differed by a mean 0.4% of the impact's. Where either cell lost an atom off its top, both lost as many in about 70%. The counts of broken bonds differed by 28% of their mean. This sort of impact hasn't been checked against measurements.", "depths": "Depths count down from the host's top, which is the highest atom of its own elements in the slab at rest, outside any loose molecule, and are negative above that. Bonds are judged by distance.", "first_atoms_near_the_line_of_flight_in_r²SCAN": [{"atom": "Br", "depth_Å": -2.1, "off_the_line_by_Å": 0.93, "bonded_to": "1 Si", "its_shortest_bond_Å": 2.22, "Bader_charge_e": -0.65}, {"atom": "Si", "depth_Å": 0.0, "off_the_line_by_Å": 0.7, "bonded_to": "3 Si and 1 Br", "its_shortest_bond_Å": 2.22, "Bader_charge_e": 0.69}, {"atom": "Si", "depth_Å": 1.2, "off_the_line_by_Å": 1.33, "bonded_to": "4 Si", "its_shortest_bond_Å": 2.35}, {"atom": "Si", "depth_Å": 2.69, "off_the_line_by_Å": 1.8, "bonded_to": "4 Si", "its_shortest_bond_Å": 2.33}], "outcome_in_r²SCAN": "The Xe is reflected, and keeps 2.49 eV (10.0% of its energy). Nothing else leaves within 559 fs. Once relaxed, atoms of the slab that have moved by over 1 Å: 1 Br (it began 2.1 Å above the host's top). The furthest move is 4.01 Å. Bonds between its remaining atoms that are broken: 1 Si–Si and 1 Si–Br. New ones: 2 Si–Br (2.31 to 2.36 Å).", "the_trajectory_in_r²SCAN": {"fs": 559, "steps": 197, "the_projectile's_greatest_depth_Å": -1.02, "its_closest_approaches_Å": {"Br": 2.06, "Si": 2.78}, "what_came_clear": [{"what": "Xe", "through": "the top", "clear_after_fs": 397, "kinetic_energy_far_away_eV": 2.49, "degrees_from_the_normal": 14, "turned_by_degrees": 166, "cost_of_the_rest_of_its_way_when_taken_out_eV": 0.06}], "greatest_kinetic_energy_of_one_of_the_slab's_atoms_eV": {"Si": {"in_the_trajectory": 1.48, "from_a_head-on_collision_of_two_free_atoms": 14.52}, "Br": {"in_the_trajectory": 13.88, "from_a_head-on_collision_of_two_free_atoms": 23.52}}, "where_the_energy_is_at_the_end_eV": {"the_motion_of_all_that_left": 2.49, "the_motion_of_all_that_stayed": 7.01, "potential_energy": 9.68, "taken_up_by_friction": 5.93, "lost_by_the_total's_error": -0.11}, "some_steps": {"columns": ["fs", "the projectile's depth, Å", "its kinetic energy, eV", "its nearest atom, Å", "the slab's kinetic energy, eV", "the potential energy, eV"], "rows": [[1.3, -6.22, 25.02, "Br 4.23", 0.0, -0.02], [11.6, -5.6, 24.99, "Br 3.62", 0.0, 0.01], [22.3, -4.95, 24.54, "Br 3.00", 0.01, 0.43], [33.3, -4.3, 21.87, "Br 2.43", 0.15, 2.94], [45.7, -3.67, 12.97, "Br 2.06", 3.1, 8.94], [48.7, -3.55, 10.79, "Br 2.06", 4.96, 9.26], [65.0, -3.07, 6.46, "Br 2.62", 14.53, 3.95], [85.4, -2.63, 5.44, "Br 2.93", 15.12, 4.39], [139.3, -1.64, 2.57, "Si 2.97", 10.27, 12.06], [223.3, -1.05, 0.35, "Si 3.01", 8.04, 15.55], [301.3, -2.05, 2.37, "Si 3.57", 5.65, 14.76], [367.3, -3.29, 2.57, "Si 4.18", 5.66, 13.58], [409.3, null, null, null, 5.89, 12.92], [535.3, null, null, null, 6.6, 10.47]]}}, "the_hardest_collision": {"about": "The step with the greatest force on the projectile, before anything had left. Its potential energy counts from the slab at rest and the projectile far away, and is a single point in each method on r²SCAN's structures. ", "fs": 48.7, "depth_Å": -3.55, "nearest_atom": "Br", "distance_Å": 2.06, "r²SCAN_force_eV_per_Å": 23.4, "the_projectile's_kinetic_energy_eV": 10.79, "potential_energy_eV": {"r²SCAN": 9.26, "r²SCAN+rVV10": 9.06, "PBEsol": 8.44, "RPBE": 9.46}, "the_methods'_spread": "1.02 eV, which is 4% of the impact's energy"}, "afterwards": {"about": "The slab was relaxed in r²SCAN to forces of 0.03 eV/Å, which can leave a few tenths of an eV of strain. The lasting energy is that of this slab, and of each atom or group that was taken out, relaxed and at rest, over the untouched slab's and the free projectile's. The other methods' are single points on r²SCAN's structures. One k-point couples the damage to its periodic images, so each method's value includes +0.21 eV, by which a shifted 2×2 mesh changes r²SCAN's on the same structures.", "lasting_energy_eV (negative is downhill)": {"r²SCAN": 3.61, "r²SCAN+rVV10": 3.54, "PBEsol": 3.05, "RPBE": 3.65}, "methods_on_its_sign": "they agree", "starting_places_with_no_like_atom_within_1_Å": "1 Br", "the_furthest_moves_of_over_1_Å": ["Br from 0.93 0.06 2.10 to 3.91 -0.26 -0.56"]}, "starting_structure": {"about": "36 atoms at and beneath the first contact, relaxed in r²SCAN. All places are in Cartesian Å, with x and y from the aim, and z from the host's top. The line of flight crosses x = y = 0 at z = 4.09.", "cell": [[10.872, 10.872, 0.0], [-10.872, 10.872, 0.0], [0.0, 0.0, 27.7]], "r²SCAN_gap_on_these_k-points_eV": 1.2, "atoms": ["Br 0.93 0.06 2.10", "Br -1.79 -2.66 2.10", "Br -1.81 2.79 2.10", "Br 3.63 -2.65 2.10", "Br -4.53 0.07 2.10", "Br 3.64 2.78 2.10", "Br 0.91 -5.36 2.10", "Br 0.91 5.51 2.10", "Si 0.41 0.57 0.00", "Si -1.30 2.28 -0.01", "Si -2.31 -2.15 0.00", "Si -4.01 -0.44 -0.01", "Si 3.13 3.29 0.00", "Si 1.42 5.00 -0.01", "Si 4.14 -3.16 -0.01", "Si 1.42 -5.87 -0.01", "Si -0.51 -1.23 -1.20", "Si 2.21 1.49 -1.20", "Si -3.23 -3.94 -1.20", "Si -3.09 1.36 -1.21", "Si -0.38 4.08 -1.21", "Si 2.34 -4.08 -1.21", "Si 5.06 -1.36 -1.21", "Si -5.81 -1.36 -1.21", "Si 0.91 -2.65 -2.45", "Si 3.63 0.07 -2.45", "Si -4.52 2.79 -2.45", "Si -1.80 -5.37 -2.45", "Si -1.80 0.06 -2.69", "Si 0.92 2.78 -2.69", "Si -4.52 -2.66 -2.69", "Si 2.28 -1.29 -3.84", "Si -0.44 -4.01 -3.84", "Si -0.44 1.42 -4.02", "Si -3.16 -1.30 -4.02", "Si 0.95 0.03 -5.29"]}, "run_times": ["r²SCAN relaxation in VASP (192 atoms): 1,240 s on 32 vCPUs (AMD EPYC).", "single points of a free atom or molecule in VASP, in several spin states (r²SCAN) (1 atoms): 139 s on 16 vCPUs (AMD EPYC).", "a leg of a r²SCAN trajectory in VASP, 5 runs (193 atoms): 354 to 7,428 s each on 32 vCPUs (AMD EPYC, Intel Xeon).", "single points in VASP (r²SCAN, r²SCAN+rVV10, PBEsol, RPBE), 3 runs (192 to 193 atoms): 563 to 831 s each on 32 vCPUs (AMD EPYC).", "single points of a free atom or molecule in VASP, in several spin states (r²SCAN, r²SCAN+rVV10, PBEsol, RPBE) (1 atoms): 111 s on 16 vCPUs (AMD EPYC).", "r²SCAN relaxation in VASP, after an impact (192 atoms): 1,661 s on 32 vCPUs (AMD EPYC).", "single point in VASP (r²SCAN), 2 runs (192 atoms): 621 to 1,053 s each on 32 vCPUs (AMD EPYC).", "r²SCAN single point in VASP, with Bader's charges by critic2 (192 atoms): 284 s on 32 vCPUs (AMD EPYC)."]}